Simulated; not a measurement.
{"property": "segregation of a dopant, solute or vacancy to a planar fault", "host": "Ag", "host_structure": "fcc", "fault": "intrinsic stacking fault on (1 1 1)", "guest": "interstitial He", "series": ["Interstitials at the intrinsic stacking fault on (1 1 1) in fcc Ag"], "definition": "A segregation energy is that of the cell with the guest at a site, less that with it at the reference, 11.9 Å from the fault's middle. A negative one means that the fault binds the guest.", "method": "r²SCAN in VASP 6.6.1, with plane waves and PAW, in a fixed periodic cell of 132 sites, in which the faults lie 26 Å apart and the guest 10.1 Å from its images. The learned potential PET-MAD, which knows no charge, relaxed 11 starts, in the empty spheres near the fault and far from it. r²SCAN relaxed every atom from 6 starts, among them the potential's lowest forms, with no shake to break a start's symmetry. It took the PAW files Ag and He, and our own optimiser moved the atoms. Any Bader charges are critic2's, on VASP's grid, and any moments are within the PAW spheres. The plane waves had a cutoff of 520 eV, with Gaussian smearing of 0.2 eV, and energies are taken to zero width. It was relaxed on 4×4×1 k-points, and its energy is on 6×6×2. Each final structure was run with and without spin, on the coarser mesh, and the lower state kept. PBEsol and RPBE repeated the main sites as single points on r²SCAN's structures, at 520 and 520 eV. The structures were scaled by 0.987 for PBEsol and 1.026 for RPBE, which brings the pure host to that functional's own volume. There is no spin–orbit coupling, and no vibration or temperature. Neighbours are listed out to 3.54 Å, or to 1.22 times the nearest one's distance if that is more. The clean fault's and the perfect crystal's values are from smaller cells, with their own meshes and cutoffs.", "known_errors": "These segregation energies haven't been checked against measurements. Wider or longer cells, or denser k-meshes, moved the energies of ten substitutional solutes in nonmagnetic elemental metals by 0.005 eV (5%) on average, and at most by 0.02. Larger cells weren't tried in compounds. A search with three times the starts and no symmetry changed one of 13 cases drawn at random, none of them an interstitial, by over 0.01 eV. That was Ni in TiN, by 0.06, which can leave its site in several directions. A metal's expansion is an estimate, corrected by the finer mesh's stress and a guessed stiffness, and can differ by 0.05 Å from its relaxed structure's. Any checks and tests that are quoted were made in another program, our DFT code, on like cells. On six nonmagnetic solutes in metals, the two programs' segregation energies differed on average by 0.005 eV (6%) in r²SCAN, and 0.006 (9%) in PBEsol and RPBE.", "segregation_energy_on_the_lowest_site_found_in_the_fault's_own_layers_eV": {"r2SCAN": -0.044, "PBEsol": -0.052, "RPBE": -0.035}, "agreement": "The methods agree on the sign. They span 0.017, or 39% of their mean size.", "sites": [{"height_ang": -0.04, "segregation_energy_eV": {"r2SCAN": -0.044, "PBEsol": -0.052, "RPBE": -0.035}, "r2SCAN": {"neighbours_ang": "3 Ag at 2.275, 3 Ag at 2.305, 3 Ag at 3.496, 3 Ag at 3.530", "bader_charge_e": -0.1, "segregation_on_the_coarser_mesh_eV": -0.039}}, {"height_ang": 2.35, "segregation_energy_eV": {"r2SCAN": -0.027}, "r2SCAN": {"neighbours_ang": "3 Ag at 2.282, 3 Ag at 2.294, 3 Ag at 3.503, 3 Ag at 3.530", "bader_charge_e": -0.1, "segregation_on_the_coarser_mesh_eV": -0.02}}, {"height_ang": 2.85, "segregation_energy_eV": {"r2SCAN": 0.115}, "r2SCAN": {"neighbours_ang": "1 Ag at 2.102, 3 Ag at 2.168, 6 Ag at 3.330, 3 Ag at 3.376, 3 Ag at 3.530", "bader_charge_e": -0.1, "segregation_on_the_coarser_mesh_eV": 0.118}}, {"height_ang": 4.7, "segregation_energy_eV": {"r2SCAN": -0.009}, "r2SCAN": {"neighbours_ang": "2 Ag at 2.263, 1 Ag at 2.281, 1 Ag at 2.288, 2 Ag at 2.305, 1 Ag at 3.473, 1 Ag at 3.509, 2 Ag at 3.515, 2 Ag at 3.526", "bader_charge_e": -0.1, "segregation_on_the_coarser_mesh_eV": -0.007}}, {"height_ang": 11.43, "segregation_energy_eV": {"r2SCAN": 0.129}, "r2SCAN": {"neighbours_ang": "1 Ag at 2.092, 3 Ag at 2.177, 6 Ag at 3.309, 3 Ag at 3.389", "bader_charge_e": -0.1, "segregation_on_the_coarser_mesh_eV": 0.127}}, {"height_ang": -11.88, "role": "the reference", "stands_at_eV": 0.0, "r2SCAN": {"neighbours_ang": "2 Ag at 2.273, 3 Ag at 2.288, 1 Ag at 2.291, 1 Ag at 3.483, 4 Ag at 3.526, 1 Ag at 3.533, 1 Ag at 3.541", "bader_charge_e": -0.1}}], "relaxation_volume_at_the_reference_from_the_cell's_pressure_r2SCAN_ang3": 14.0, "clean_fault_r2SCAN": {"energy_mJ_per_m2": 19.3, "expansion_along_the_normal_ang": 0.02, "volume_for_each_site_ang3": 17.33}, "perfect_crystal_r2SCAN": {"space_group": "Fm-3m (225)", "unstrained_cell_to_which_the_indices_refer": {"a_ang": 4.106, "b_ang": 4.106, "c_ang": 4.106, "alpha": 90.0, "beta": 90.0, "gamma": 90.0}, "bulk_modulus_at_fixed_shape_and_sites_GPa": 103}, "structures_r2SCAN": {"about": "The atoms are those nearest the guest, in Å from it, with z along the fault's normal.", "cell_ang": [[8.711, -5.029, 0.0], [0.0, 10.058, 0.0], [0.0, 0.0, 26.105]], "at_a_height_of_-0.04_ang": ["He 0.000 0.000 0.000", "Ag 0.000 -1.860 -1.310", "Ag 1.611 0.930 -1.310", "Ag -1.611 0.930 -1.310", "Ag 1.589 -0.917 1.395", "Ag -1.589 -0.917 1.395", "Ag 0.000 1.835 1.395", "Ag 2.866 -1.654 -1.127", "Ag 0.000 3.309 -1.127", "Ag -2.866 -1.654 -1.127", "Ag 2.870 1.657 1.217", "Ag 0.000 -3.314 1.217", "Ag -2.870 1.657 1.217", "Ag 1.448 -0.836 -3.557", "Ag -1.448 -0.836 -3.557", "Ag 0.000 1.673 -3.557", "Ag 0.000 -1.674 3.647", "Ag 1.450 0.837 3.647", "Ag -1.450 0.837 3.647", "Ag -2.940 3.379 -1.154", "Ag 1.457 -4.235 -1.154", "Ag -1.456 4.226 1.243", "Ag 2.932 -3.374 1.243", "Ag 2.954 1.705 -3.608", "Ag 0.000 -3.411 -3.608", "Ag -2.954 1.705 -3.608", "Ag 2.951 -1.703 3.690", "Ag 0.000 3.407 3.690", "Ag -2.951 -1.703 3.690"], "at_the_reference": ["He 0.000 0.000 0.000", "Ag -1.585 -0.952 -1.322", "Ag 0.032 1.849 -1.322", "Ag -1.589 0.918 1.363", "Ag 1.601 0.921 1.352", "Ag 0.003 -1.847 1.352", "Ag 1.623 -0.937 -1.318", "Ag -2.844 1.642 -1.161", "Ag -2.867 -1.663 1.199", "Ag 0.007 3.314 1.199", "Ag 2.894 1.647 -1.164", "Ag 0.021 -3.330 -1.164", "Ag 2.878 -1.662 1.199", "Ag 0.029 -0.017 -3.541", "Ag 0.003 -0.002 3.582", "Ag -1.441 4.213 -1.174", "Ag -2.892 0.004 -3.598", "Ag -1.450 2.502 -3.598", "Ag -2.920 3.371 1.211", "Ag 1.469 -4.226 1.211", "Ag 1.515 2.504 -3.598", "Ag -1.411 -2.564 -3.598", "Ag 2.953 -3.389 -1.175", "Ag 2.955 0.004 -3.596", "Ag 1.475 -2.561 -3.596", "Ag 1.443 2.542 3.631", "Ag -1.480 -2.521 3.631", "Ag 2.925 -0.022 3.631", "Ag 1.482 -2.522 3.631", "Ag -2.925 -0.023 3.634"]}, "run_times": ["r²SCAN relaxation of the perfect crystal, in VASP (1 atoms): 360 s on 16 vCPUs (AMD EPYC).", "r²SCAN relaxation of a fault, with single points of it and of the perfect crystal, in VASP (11 atoms): 1,872 s on 32 vCPUs (AMD EPYC).", "a search of a guest's sites and forms on the learned potential PET-MAD (132 atoms): 43 s on 16 vCPUs (AMD EPYC).", "r²SCAN runs of the wide cell without a guest, in VASP, 2 runs (132 atoms): 7,337 to 11,358 s each on 32 vCPUs (AMD EPYC, Intel Xeon).", "r²SCAN relaxation and single point of a guest at one site, in VASP, 6 runs (133 atoms): 13,615 to 59,124 s each on 32 vCPUs (AMD EPYC, Intel Xeon).", "PBEsol search for the perfect crystal's volume, in VASP (1 atoms): 79 s on 16 vCPUs (AMD EPYC).", "PBEsol single points on r²SCAN's structures, in VASP, 2 runs (133 atoms): 8,414 to 12,932 s each on 32 vCPUs (AMD EPYC).", "RPBE search for the perfect crystal's volume, in VASP (1 atoms): 108 s on 16 vCPUs (AMD EPYC).", "RPBE single points on r²SCAN's structures, in VASP, 2 runs (133 atoms): 6,127 to 14,350 s each on 32 vCPUs (AMD EPYC, Intel Xeon)."]}